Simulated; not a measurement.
{"material": "P6₃/mmc Ho(10-10) on I4₁/a BaWO₄(001)", "family": "metals on semiconductors and insulators", "design": {"substrate": "BaWO4", "film": "Ho", "fit": 1}, "method": "One abrupt interface between two stoichiometric slabs in vacuum, at 0 K, with the film strained to the substrate. Indices are on the axes of each space group's standard setting. Each crystal was relaxed beforehand in r²SCAN+rVV10 in VASP. The learned potential PET-MAD ranked its faces and endings, and with D3 chose the arrangement, and but for magnetic metals and some other magnets set the film's thinning and inner displacements and each slab's far face, which DFT holds as they are. r²SCAN+rVV10 in our DFT code (PAW, 480 eV, dipole correction) relaxed up to 6 Å on each side of the interface, and the same atoms of each slab alone, for up to three pairs of endings. The values are those of the pair with the highest work of separation less the cost of its two cuts, which is the potential's less what the bare slabs gain in DFT. Band edges are those of the unstrained bulk crystals in HSE06, plus any spin–orbit shift from r²SCAN in VASP, lined up by the atoms' potentials in each slab's middle, and followed to the interface along any field there.", "check_against_measurements": {"summary": "The barriers were compared with published measurements on 249 pairs, whatever face was measured and with a pair's two barriers related by its measured gap, and were 0.45 eV off for electrons and 0.53 for holes (root mean square), with the largest misses on wide gaps. Their differences between two substrates under one metal beat predicting none, though for electrons only narrowly without the gaps of over 5 eV, but those between two metals on one substrate didn't: they were 0.44 eV off against 0.38, though 70% of those measured at 0.2 eV or more had the right sign. The works were compared with those of 62 pairs, mostly from liquid drops on ceramics or glass and then raised by 28% (the median by which the solid metals' calculated surface energies exceed their liquids' measured surface tensions), and were 0.76 J/m² too high on average, most of all on nitrides, SiC and diamond, and their differences were worse than predicting none (1.04 against 0.54 J/m²). The dipole is unchecked. Where two metals' barriers were calculated to differ by 0.65 eV or more, the measured difference was typically a third of that, so a ranking of metals is the calculation's, and may not hold in real contacts. The 25 electron barriers that were calculated at 0.6 eV or less, with 1.5 eV or more for holes, were 0.5 eV too low on average. About a fifth of the library was added after this comparison: most of its magnets, ordered alloys and semimetals, every crystal of over 24 atoms, and those with Pr, Nd or a noble gas. Eleven electron barriers with those metals, seven of them Cr's, were then 0.77 eV off, or 0.43 without Cr on BN, which was 2.2 eV too low. Three more were stopped unfinished.", "properties": {"electron barrier": {"bar": "missed, with an error in a change of substrate of 0.63 eV, against a bar of 0.40 and 1.31 for predicting no change", "least_change_taken_as_resolved": "0.65 eV"}, "hole barrier": {"bar": "missed, with an error in a change of substrate of 0.80 eV, against a bar of 0.40 and 1.71 for predicting no change", "least_change_taken_as_resolved": "0.8 eV"}}, "failed": {"a barrier's change between two metals on one substrate": "an error of 0.44 eV, against a bar of 0.40 and 0.38 for predicting no change", "work of separation": "an error in a change of 1.04 J/m², against a bar of 0.45 and 0.54 for predicting no change"}}, "known_limit": "Against measurements of liquid metals on crystals with a gap, this method's works of separation did worse than predicting no change. They are those of ideal, clean faces, and can be many times the measured ones, above all on diamond, SiC and nitrides. Where our DFT code holds a lanthanide's 4f shell in the core, it uses pslibrary's PAW files with an added f projector. That projector was set by agreement with VASP, so a repeat in VASP isn't wholly independent. Our DFT code often warns that a k-mesh, which is shifted off Γ, lacks the crystal's symmetry. For 107 bulk crystals with that warning, the HSE06 gaps were within 0.1 eV of VASP's. Its effect on the slabs is untested.", "warnings": ["The 4f electrons of Ho are held in the core, as for a trivalent atom, by pslibrary's PAW files with an added f projector that was set by agreement with VASP.", "Nothing tests how far the two crystals would react in time, or whether this interface could be grown. Other faces, endings or oxygen contents can give very different values."], "caution": "Some of these results are doubtful; see the notes after them.", "substrate": {"formula": "BaWO4", "space_group": "I4_1/a", "lattice_lengths_A": [5.609, 5.609, 12.56], "face": "(001)", "cells_in_the_ending": 1, "outer_planes_before_relaxing": "O₂, BaW at 1.0 Å, O₂ at 2.0 Å", "on_the_relaxed_bare_face": "each element's outermost atom lies at a depth of 0.0 Å for O, 0.9 Å for Ba and 1.0 Å for W", "hse06_gap_eV": 6.22, "r2scan_rvv10_gap_without_spin_orbit_coupling_eV": 5.19, "spin_orbit_coupling_included": true, "bare_ionisation_energy_eV": 8.03, "bare_electron_affinity_eV": 1.81}, "film": {"formula": "Ho", "space_group": "P6_3/mmc", "lattice_lengths_A": [3.595, 3.595, 5.544], "face": "(10-10)", "cells_in_the_ending": 1, "outer_planes_before_relaxing": "Ho, Ho at 1.0 Å", "note": "The lattice lengths are the unstrained crystal's, and the bare levels the strained film's.", "bare_work_function_eV": 3.48}, "fit": "3 cells of Ho(10-10) on 2 of BaWO₄(001), with [0001] along [100], in 62.9 Å² and 96 atoms; the film is strained by +4.0% and +1.2% in the plane and −1.8% along its normal", "values": {"electron_barrier_eV": 1.03, "hole_barrier_eV": 5.19, "work_of_separation_J_per_m2": 1.46, "shortest_distance_across_A": 2.15, "interface_dipole_eV": 0.64}, "standard_errors": {}, "definitions": {"electron_barrier_eV": "The substrate's conduction edge less the Fermi level.", "hole_barrier_eV": "The Fermi level less the substrate's valence edge.", "work_of_separation_J_per_m2": "The energy to part the interface into two relaxed slabs, with the film still strained.", "shortest_distance_across_A": "The shortest distance between an atom of the substrate and one of the film.", "interface_dipole_eV": "How far joining raises the film's levels against the substrate's, from where a common vacuum level puts them."}, "search": ["the learned potential PET-MAD, with D3's dispersion, relaxed 32 placings, and has a work of separation of 1.20 J/m² for this one", "BaWO₄ ends, before relaxing and in one cell of its face, in O₂, BaW at 1.0 Å, O₂ at 2.0 Å", "Ho ends, before relaxing and in one cell of its face, in Ho, Ho at 1.0 Å", "the potential has no spin, and was given Y in place of Ho"], "other_endings": [], "bonding": "shortest distance across 2.15 Å (Ho–O, the film's atom first); contacts within 1.17 times their covalent radii and 0.7 Å of both atoms' shortest: Ho–O 15.9 per nm² at 2.15–2.94 Å, Ho–Ba 1.6 per nm² at 3.97 Å", "structure": {"cell_A": [[5.609, 0.0, 0.0], [0.0, 11.218, 0.0], [0.0, 0.0, 43.2]], "symbols": "O O Ba W O O O O Ba W O O O O Ba W O O O O Ba W O O O O Ba W O O O O Ba W O O O O Ba W O O O O Ba W O O O O Ba W O O O O Ba W O O O O Ba W O O O O Ba W O O Ho Ho Ho Ho Ho Ho Ho Ho Ho Ho Ho Ho Ho Ho Ho Ho Ho Ho Ho Ho Ho Ho Ho Ho", "substrate_atoms": 72, "positions_from_the_learned_potential_A": [[1.21, 3.6, 6.81], [4.38, 2.01, 6.81], [2.81, 11.22, 7.73], [5.61, 2.8, 7.81], [4.8, 4.11, 8.76], [0.81, 1.49, 8.75], [3.53, 1.51, 9.88], [2.08, 4.1, 9.88], [0.0, 0.0, 10.87], [2.81, 2.8, 10.87], [1.51, 2.09, 11.87], [4.1, 3.52, 11.87], [4.1, 0.72, 13.01], [1.51, 4.89, 13.01], [0.0, 2.8, 14.01], [2.8, 0.0, 14.01], [2.09, 1.3, 15.01], [3.52, 4.31, 15.01], [0.72, 4.31, 16.15], [4.89, 1.3, 16.15], [2.8, 2.8, 17.15], [0.0, 0.0, 17.15], [4.31, 4.89, 18.15], [1.3, 0.72, 18.15], [1.3, 3.52, 19.29], [4.31, 2.09, 19.29], [2.88, 11.11, 20.23], [0.02, 2.75, 20.28], [4.75, 3.86, 21.48], [0.82, 1.41, 21.12], [3.86, 1.41, 22.28], [2.0, 3.96, 22.09], [0.3, 11.17, 23.36], [3.14, 2.89, 22.98], [1.95, 2.04, 24.09], [3.96, 3.72, 24.47], [1.21, 9.21, 6.81], [4.38, 7.62, 6.81], [2.81, 5.61, 7.73], [5.61, 8.41, 7.81], [4.8, 9.71, 8.76], [0.81, 7.1, 8.75], [3.53, 7.12, 9.88], [2.08, 9.71, 9.88], [0.0, 5.61, 10.87], [2.81, 8.41, 10.87], [1.51, 7.7, 11.87], [4.1, 9.13, 11.87], [4.1, 6.33, 13.01], [1.51, 10.5, 13.01], [0.0, 8.41, 14.01], [2.8, 5.61, 14.01], [2.09, 6.9, 15.01], [3.52, 9.92, 15.01], [0.72, 9.92, 16.15], [4.89, 6.9, 16.15], [2.8, 8.41, 17.15], [0.0, 5.61, 17.15], [4.31, 10.5, 18.15], [1.3, 6.33, 18.15], [1.3, 9.13, 19.29], [4.31, 7.7, 19.29], [2.84, 5.62, 20.18], [0.02, 8.37, 20.27], [4.92, 9.62, 21.31], [0.68, 7.01, 21.23], [3.26, 6.44, 23.56], [2.08, 9.41, 22.47], [0.24, 5.53, 23.32], [2.96, 8.36, 23.62], [1.85, 7.74, 25.18], [4.49, 9.1, 24.24], [0.39, 2.07, 36.39], [3.19, 0.2, 35.37], [0.39, 3.95, 33.37], [3.19, 2.08, 32.36], [0.37, 2.1, 30.22], [3.17, 0.24, 29.22], [0.33, 3.99, 27.22], [3.06, 2.12, 26.03], [0.39, 5.81, 36.39], [3.19, 3.94, 35.37], [0.39, 7.69, 33.37], [3.19, 5.82, 32.36], [0.39, 5.82, 30.21], [3.16, 3.98, 29.11], [0.43, 7.61, 26.95], [3.12, 5.75, 25.72], [0.39, 9.55, 36.39], [3.19, 7.68, 35.37], [0.39, 0.21, 33.37], [3.19, 9.56, 32.36], [0.39, 9.52, 30.15], [3.2, 7.63, 29.15], [0.32, 0.24, 27.35], [3.16, 9.51, 26.2]], "relaxed_positions_A": [[1.21, 3.6, 6.81], [4.38, 2.01, 6.81], [2.81, 11.22, 7.73], [5.61, 2.8, 7.81], [4.8, 4.11, 8.76], [0.81, 1.49, 8.75], [3.53, 1.51, 9.88], [2.08, 4.1, 9.88], [0.0, 0.0, 10.87], [2.81, 2.8, 10.87], [1.51, 2.09, 11.87], [4.1, 3.52, 11.87], [4.1, 0.72, 13.01], [1.51, 4.89, 13.01], [0.0, 2.8, 14.01], [2.8, 0.0, 14.01], [2.09, 1.3, 15.01], [3.52, 4.31, 15.01], [0.72, 4.31, 16.15], [4.89, 1.3, 16.15], [2.8, 2.8, 17.15], [0.0, 0.0, 17.15], [4.31, 4.89, 18.15], [1.3, 0.72, 18.15], [1.3, 3.52, 19.29], [4.31, 2.09, 19.29], [2.77, 11.23, 20.3], [-0.02, 2.82, 20.3], [4.83, 4.15, 21.24], [0.76, 1.55, 21.28], [3.8, 1.69, 22.32], [1.87, 4.06, 22.33], [-0.06, 11.0, 23.41], [2.78, 2.82, 23.25], [1.65, 1.71, 24.17], [3.57, 3.66, 24.74], [1.21, 9.21, 6.81], [4.38, 7.62, 6.81], [2.81, 5.61, 7.73], [5.61, 8.41, 7.81], [4.8, 9.71, 8.76], [0.81, 7.1, 8.75], [3.53, 7.12, 9.88], [2.08, 9.71, 9.88], [0.0, 5.61, 10.87], [2.81, 8.41, 10.87], [1.51, 7.7, 11.87], [4.1, 9.13, 11.87], [4.1, 6.33, 13.01], [1.51, 10.5, 13.01], [0.0, 8.41, 14.01], [2.8, 5.61, 14.01], [2.09, 6.9, 15.01], [3.52, 9.92, 15.01], [0.72, 9.92, 16.15], [4.89, 6.9, 16.15], [2.8, 8.41, 17.15], [0.0, 5.61, 17.15], [4.31, 10.5, 18.15], [1.3, 6.33, 18.15], [1.3, 9.13, 19.29], [4.31, 7.7, 19.29], [2.74, 5.63, 20.28], [-0.02, 8.46, 20.28], [4.85, 9.8, 21.16], [0.67, 7.19, 21.36], [2.48, 6.46, 23.86], [1.94, 9.63, 22.3], [-0.16, 5.68, 23.35], [2.58, 8.26, 23.31], [2.17, 7.46, 26.87], [4.03, 8.95, 24.25], [-0.23, 1.87, 36.28], [2.58, 0.0, 35.26], [-0.23, 3.75, 33.26], [2.58, 1.88, 32.25], [-0.24, 1.91, 30.15], [2.57, 0.02, 29.21], [-0.33, 3.81, 27.12], [2.45, 1.96, 26.19], [-0.23, 5.61, 36.28], [2.58, 3.74, 35.26], [-0.23, 7.49, 33.26], [2.58, 5.62, 32.25], [-0.23, 5.63, 30.15], [2.54, 3.76, 29.14], [-0.03, 7.4, 27.18], [2.67, 5.55, 25.92], [-0.23, 9.35, 36.28], [2.58, 7.48, 35.26], [-0.23, 0.01, 33.26], [2.58, 9.36, 32.25], [-0.22, 9.32, 30.12], [2.62, 7.46, 29.1], [-0.25, 0.04, 27.37], [2.72, 9.38, 26.07]], "largest_force_eV_per_A": 0.023}, "notes_on_the_results": {"warnings": ["The joined cell has rearranged, moving an atom of O in BaWO₄ by 2.5 Å, and another search could end elsewhere.", "The crystals have begun to react or mix, and the values include that. These atoms have lost at least half of their shortest bonds to their own crystal, and are bonded to the other: 1 O of BaWO₄ (from W to Ho)."]}, "run_times": ["structure search with the learned potential PET-MAD and D3 (96 atoms): 178 s on 16 vCPUs (AMD EPYC).", "r²SCAN+rVV10 potentials and edges of a bulk crystal in our DFT code (12 atoms): 6 s on 16 vCPUs (AMD EPYC).", "HSE06 band edges of a bulk crystal in our DFT code (12 atoms): 25 s on 16 vCPUs (Intel Xeon).", "r²SCAN+rVV10 relaxation of a slab in our DFT code, 4 runs (24 to 96 atoms): 42 to 861 s each on 16 vCPUs (AMD EPYC, Intel Xeon).", "r²SCAN+rVV10 single point of a slab in our DFT code, 3 runs (24 to 96 atoms): 43 to 331 s each on 16 vCPUs (Intel Xeon)."]}